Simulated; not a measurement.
{"formula": "Zr6VTe2", "space_group": "P-62m", "property": "altermagnetism and spin splitting", "method": {"name": "r²SCAN", "program": "dft", "known_error": "Its classing of a given order agreed with a second analysis for all 137 antiferromagnets in our tests, so it is as sure as the calculated order and structure."}, "notes": ["The values leave out spin–orbit coupling."], "caution": "The crystal's structure or ground state is in some doubt; see the notes after the results.", "values": {"is_altermagnet": false, "largest_spin_moment_within_a_sphere_μB": 1.47}, "structure": {"cell": {"a": 7.776, "c": 3.755}, "sites": [["Zr", "3f", 0.4081, 0, 0], ["Zr", "3g", 0.7554, 0, 0.5], ["V", "1a", 0, 0, 0], ["Te", "2d", "1/3", "2/3", 0.5]], "relaxed_in": "r²SCAN", "starting_structure": "a guess, made by putting other elements into another crystal's structure, and relaxing or resizing it with learned potentials"}, "ground_state": {"method": "r²SCAN", "program": "dft", "energy_above_hull_meV_per_atom": 15, "magnetic_order": "antiferromagnetic"}, "notes_on_the_results": {"notes": ["In the calculated order, spins are opposed in all of the V–V pairs at 3.75 Å. The real crystal's pattern can be another.", "It isn't an altermagnet, since a translation takes one spin's atoms to the other's, which makes the two spins' bands the same at every k-point. None of the orders that were searched is one.", "The remaining notes are on the crystal's structure and ground state.", "Only some starts reach its moments, and DFT often gives such a metal moments that the real one lacks, so this one's may not be real."]}}